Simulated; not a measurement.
{"material": "R-3c GaF₃(10-14) on R-3m LaSb₅O₁₂(10-14)", "family": "junctions of semiconductors and insulators", "design": {"substrate": "LaSb5O12", "film": "GaF3", "fit": 1}, "method": "One abrupt interface between two stoichiometric slabs in vacuum, at 0 K, with the film strained to the substrate. Each crystal was relaxed beforehand in r²SCAN+rVV10 in VASP. The learned potential PET-MAD ranked its faces and endings, and with D3 chose the arrangement, and but for a ferromagnet set the film's thinning and inner displacements and each slab's far face, which DFT holds as they are. r²SCAN+rVV10 in our DFT code (PAW, 480 eV, dipole correction) relaxed up to 6 Å on each side of the interface, and the same atoms of each slab alone, for up to three pairs of endings. The values are those of the pair with the highest work of separation less what its two cuts cost in the potential. Band edges are those of the unstrained bulk crystals in HSE06, plus any spin–orbit shift from r²SCAN in VASP, lined up by the atoms' potentials in each slab's middle, and followed to the interface along any field there.", "check_against_measurements": {"summary": "The valence offsets were compared with published measurements on 103 pairs, whatever face was measured, and the conduction offsets on 40, many of them derived from measured gaps. They were 0.91 and 0.93 eV off (root mean square). Half of the valence offsets were within 0.38 eV, but 19 missed by over 1 eV, and the worst by 3.9 eV. Sorted afterwards, those with a face that is said to be made neutral by a partly filled plane, or with a warning of a field, did no better than predicting no change, and those with a gap of over 6 eV were about 1.2 eV off. The work and the dipole are unchecked. About a fifth of the library was added after this comparison: most of its magnets, ordered alloys and semimetals, every crystal of over 24 atoms, and those with Pr, Nd or a noble gas.", "properties": {"valence offset": {"bar": "missed, with a mean error in a change of 0.92 eV, against a bar of 0.35 and 1.76 for predicting no change", "least_change_taken_as_resolved": "0.95 eV"}, "conduction offset": {"bar": "missed, with a mean error in a change of 0.70 eV, against a bar of 0.35 and 1.42 for predicting no change", "least_change_taken_as_resolved": "0.95 eV"}}}, "known_limit": "An outer plane is only partly filled on LaSb₅O₁₂(10-14) (which keeps O of a plane of O₃). Such a face's bare levels may be far from a real surface's, and so may the line-up where the crystals hardly bond. The comparison with measurements didn't count these among its partly filled polar planes. Our DFT code often warns that a k-mesh, which is shifted off Γ, lacks the crystal's symmetry. For 107 bulk crystals with that warning, the HSE06 gaps were within 0.1 eV of VASP's. Its effect on the slabs is untested.", "warnings": ["Nothing tests whether the two crystals would react, or whether this interface could be grown. Other faces, endings or oxygen contents can give very different values."], "caution": "Some of these results are doubtful; see the notes after them.", "substrate": {"formula": "LaSb5O12", "space_group": "R-3m", "lattice_lengths_A": [7.285, 7.285, 16.403], "face": "(10-14)", "cells_in_the_ending": 1, "outer_planes_before_relaxing": "O, Sb at 0.7 Å, SbO₃ at 1.2 Å, LaSbO₄ at 2.5 Å", "hse06_gap_eV": 4.7, "spin_orbit_coupling_included": true, "bare_ionisation_energy_eV": 8.58, "bare_electron_affinity_eV": 3.87}, "film": {"formula": "GaF3", "space_group": "R-3c", "lattice_lengths_A": [4.829, 4.829, 13.186], "face": "(10-14)", "cells_in_the_ending": 1, "outer_planes_before_relaxing": "F₂, Ga₂F₂ at 0.9 Å, F₂ at 1.9 Å, F₂ at 2.6 Å", "hse06_gap_eV": 7.76, "spin_orbit_coupling_included": true, "bare_ionisation_energy_eV": 13.79, "bare_electron_affinity_eV": 6.03}, "fit": "2 cells of GaF₃(10-14) on 1 of LaSb₅O₁₂(10-14), with [20-2-1] along [1-210], in 73.1 Å² and 220 atoms; the film is strained by +3.9% and +2.6% in the plane and −1.5% along its normal", "values": {"valence_offset_eV": -3.16, "conduction_offset_eV": -0.11, "work_of_separation_J_per_m2": 0.89, "shortest_distance_across_A": 1.81, "interface_dipole_eV": 2.05, "alignment": "between types I and II, as the two conduction edges are nearly level"}, "standard_errors": {}, "definitions": {"valence_offset_eV": "The film's valence edge less the substrate's.", "conduction_offset_eV": "The film's conduction edge less the substrate's.", "work_of_separation_J_per_m2": "The energy to part the interface into two relaxed slabs, with the film still strained.", "shortest_distance_across_A": "The shortest distance between an atom of the substrate and one of the film.", "interface_dipole_eV": "How far joining raises the film's levels against the substrate's, from where a common vacuum level puts them."}, "search": ["the learned potential PET-MAD, with D3's dispersion, relaxed 32 placings, and has a work of separation of 0.86 J/m² for this one", "LaSb₅O₁₂ ends, before relaxing and in one cell of its face, in O, Sb at 0.7 Å, SbO₃ at 1.2 Å, LaSbO₄ at 2.5 Å", "GaF₃ ends, before relaxing and in one cell of its face, in F₂, Ga₂F₂ at 0.9 Å, F₂ at 1.9 Å, F₂ at 2.6 Å"], "other_endings": [], "bonding": "shortest distance across 1.81 Å (Ga–O, the film's atom first); contacts within 1.17 times their covalent radii and 0.7 Å of both atoms' shortest: Ga–O 2.7 per nm² at 1.81–2.05 Å, F–Sb 1.4 per nm² at 2.26 Å, F–La 1.4 per nm² at 2.39 Å", "structure": {"cell_A": [[7.285, 0.0, 0.0], [0.0, 10.033, 0.0], [0.0, 0.0, 53.76]], "symbols": "O Sb Sb O O O O O La Sb O O O O O O Sb Sb Sb Sb O O O O O O La Sb O O O O O O Sb Sb Sb Sb O O O O O O La Sb O O O O O O Sb Sb Sb Sb O O O O O O La Sb O O O O O O Sb Sb Sb Sb O O O O O O La Sb O O O O O O Sb Sb Sb Sb O O O O O O La Sb O O O O O Sb Sb O F F Ga Ga F F F F F F Ga Ga F F F F F F Ga Ga F F F F F F Ga Ga F F F F F F Ga Ga F F F F F F Ga Ga F F F F F F Ga Ga F F F F F F Ga Ga F F F F F F Ga Ga F F F F F F Ga Ga F F F F F F Ga Ga F F F F F F Ga Ga F F F F F F Ga Ga F F F F F F Ga Ga F F F F", "substrate_atoms": 108, "positions_from_the_learned_potential_A": [[6.77, 6.85, 6.76], [1.39, 6.34, 7.04], [0.01, 2.06, 7.73], [0.04, 0.13, 7.66], [1.69, 7.93, 8.09], [6.15, 7.58, 7.84], [1.46, 2.24, 9.03], [5.78, 2.18, 8.99], [3.76, 3.84, 9.24], [0.1, 8.7, 8.96], [5.61, 5.07, 9.03], [1.35, 5.14, 8.63], [3.63, 1.2, 9.99], [5.93, 9.45, 10.13], [1.36, 9.51, 10.26], [0.04, 7.25, 10.34], [7.19, 5.26, 10.14], [5.44, 1.25, 10.73], [1.82, 1.32, 10.77], [3.64, 7.37, 11.13], [3.58, 5.37, 11.13], [4.99, 3.12, 11.32], [2.27, 3.16, 11.32], [7.26, 1.45, 11.48], [5.09, 7.43, 12.46], [2.22, 7.48, 12.49], [0.01, 8.92, 12.44], [3.64, 3.92, 12.51], [2.19, 0.46, 12.52], [5.05, 0.38, 12.46], [0.0, 6.42, 13.46], [2.27, 4.72, 13.67], [5.01, 4.72, 13.67], [3.64, 2.5, 13.87], [3.64, 0.52, 13.87], [1.82, 6.57, 14.21], [5.46, 6.57, 14.21], [0.0, 2.58, 14.55], [0.0, 0.6, 14.55], [1.37, 8.41, 14.76], [5.91, 8.41, 14.76], [3.64, 6.71, 14.96], [1.44, 2.69, 15.91], [5.85, 2.69, 15.91], [3.64, 4.2, 15.93], [-0.0, 9.21, 15.93], [5.85, 5.7, 15.95], [1.44, 5.7, 15.95], [3.64, 1.68, 16.9], [5.91, 10.01, 17.1], [1.37, 10.01, 17.1], [-0.0, 7.79, 17.31], [-0.0, 5.81, 17.31], [5.46, 1.82, 17.65], [1.82, 1.82, 17.65], [3.64, 7.87, 17.99], [3.64, 5.89, 17.99], [5.01, 3.67, 18.2], [2.27, 3.67, 18.2], [0.0, 1.97, 18.4], [5.08, 7.98, 19.35], [2.2, 7.98, 19.35], [-0.0, 9.49, 19.37], [3.64, 4.47, 19.37], [2.2, 0.96, 19.39], [5.08, 0.96, 19.39], [-0.0, 6.97, 20.34], [2.27, 5.27, 20.54], [5.01, 5.27, 20.54], [3.64, 3.05, 20.75], [3.64, 1.07, 20.75], [1.82, 7.11, 21.09], [5.46, 7.11, 21.09], [-0.0, 3.13, 21.43], [0.0, 1.15, 21.43], [1.37, 8.96, 21.63], [5.91, 8.96, 21.63], [3.64, 7.26, 21.84], [1.42, 3.31, 22.85], [5.84, 3.16, 22.78], [3.67, 4.74, 22.85], [7.27, 9.77, 22.8], [5.88, 6.21, 22.79], [1.46, 6.26, 22.82], [3.62, 2.24, 23.79], [5.89, 0.47, 24.01], [1.37, 0.55, 23.93], [7.25, 8.31, 24.15], [0.01, 6.33, 24.17], [5.46, 2.3, 24.57], [1.81, 2.4, 24.57], [3.58, 8.41, 24.7], [3.68, 6.38, 24.77], [5.06, 4.17, 25.03], [2.33, 4.2, 25.28], [7.27, 2.44, 25.29], [5.0, 8.57, 26.19], [2.16, 8.6, 25.99], [0.27, 9.86, 26.14], [3.83, 5.02, 26.28], [2.18, 1.53, 26.28], [5.02, 1.58, 26.36], [2.83, 6.31, 27.4], [5.43, 6.02, 26.95], [3.95, 3.82, 27.95], [3.6, 1.73, 27.73], [4.36, 7.47, 27.67], [3.87, 8.96, 28.65], [6.4, 5.23, 46.89], [2.78, 9.1, 47.0], [2.97, 4.55, 45.36], [6.6, 4.55, 45.32], [1.13, 5.07, 45.15], [4.78, 8.99, 45.19], [7.06, 7.94, 44.53], [3.42, 6.16, 44.52], [2.63, 8.56, 43.82], [6.24, 5.55, 43.78], [6.79, 7.07, 42.84], [3.16, 7.04, 42.85], [4.97, 7.62, 42.82], [1.33, 6.52, 42.81], [3.66, 5.47, 41.94], [7.28, 8.65, 41.95], [6.49, 6.12, 41.24], [2.89, 8.0, 41.24], [3.39, 4.55, 40.31], [7.04, 4.55, 40.31], [1.57, 5.12, 40.33], [5.22, 9.0, 40.31], [0.28, 7.99, 39.38], [3.92, 6.12, 39.38], [3.12, 8.63, 38.69], [6.81, 5.49, 38.69], [0.02, 7.06, 37.76], [3.67, 7.06, 37.76], [5.48, 7.62, 37.78], [1.85, 6.49, 37.76], [4.2, 5.48, 36.83], [0.55, 8.62, 36.83], [7.04, 6.12, 36.14], [3.44, 8.0, 36.14], [3.94, 4.55, 35.21], [0.3, 4.55, 35.21], [2.11, 5.12, 35.23], [5.77, 9.0, 35.21], [0.78, 8.02, 34.2], [4.46, 6.08, 34.24], [3.69, 8.57, 33.63], [0.03, 5.43, 33.56], [0.52, 6.98, 32.63], [4.16, 6.99, 32.63], [6.01, 7.52, 32.59], [2.32, 6.44, 32.65], [4.55, 5.44, 31.61], [1.13, 8.48, 31.6], [0.26, 6.08, 30.9], [3.88, 8.1, 31.16], [4.27, 4.58, 29.85], [0.69, 4.43, 30.12], [2.47, 5.14, 30.03], [6.29, 8.94, 30.27], [0.73, 9.64, 28.5], [4.75, 6.41, 29.38], [6.4, 0.22, 46.89], [2.78, 4.09, 47.0], [2.97, 9.57, 45.36], [6.6, 9.57, 45.32], [1.13, 0.05, 45.15], [4.78, 3.98, 45.19], [7.06, 2.92, 44.53], [3.42, 1.15, 44.52], [2.63, 3.54, 43.82], [6.24, 0.53, 43.78], [6.79, 2.06, 42.84], [3.16, 2.03, 42.85], [4.97, 2.6, 42.82], [1.33, 1.51, 42.81], [3.66, 0.45, 41.94], [7.28, 3.63, 41.95], [6.49, 1.1, 41.24], [2.89, 2.99, 41.24], [3.39, 9.57, 40.31], [7.04, 9.57, 40.31], [1.57, 0.1, 40.33], [5.22, 3.98, 40.31], [0.28, 2.97, 39.38], [3.92, 1.1, 39.38], [3.12, 3.61, 38.69], [6.81, 0.48, 38.69], [0.02, 2.04, 37.76], [3.67, 2.04, 37.76], [5.48, 2.61, 37.78], [1.85, 1.48, 37.76], [4.2, 0.47, 36.83], [0.55, 3.61, 36.83], [7.04, 1.1, 36.14], [3.44, 2.99, 36.14], [3.94, 9.57, 35.21], [0.3, 9.57, 35.21], [2.11, 0.1, 35.23], [5.77, 3.98, 35.21], [0.82, 2.97, 34.31], [4.38, 1.13, 34.26], [3.63, 3.66, 33.56], [0.03, 0.46, 33.56], [0.48, 2.07, 32.74], [4.13, 2.12, 32.64], [5.96, 2.67, 32.68], [2.31, 1.56, 32.63], [4.7, 0.52, 31.84], [0.97, 3.61, 31.74], [0.16, 1.24, 31.05], [3.9, 3.0, 30.9], [4.47, 9.66, 30.23], [0.74, 9.71, 30.3], [2.52, 0.26, 30.34], [6.11, 4.16, 29.83], [1.08, 3.29, 28.83], [5.26, 1.08, 29.34]], "relaxed_positions_A": [[6.77, 6.85, 6.76], [1.39, 6.34, 7.04], [0.01, 2.06, 7.73], [0.04, 0.13, 7.66], [1.69, 7.93, 8.09], [6.15, 7.58, 7.84], [1.46, 2.24, 9.03], [5.78, 2.18, 8.99], [3.76, 3.84, 9.24], [0.1, 8.7, 8.96], [5.61, 5.07, 9.03], [1.35, 5.14, 8.63], [3.63, 1.2, 9.99], [5.93, 9.45, 10.13], [1.36, 9.51, 10.26], [0.04, 7.25, 10.34], [7.19, 5.26, 10.14], [5.44, 1.25, 10.73], [1.82, 1.32, 10.77], [3.64, 7.37, 11.13], [3.58, 5.37, 11.13], [4.99, 3.12, 11.32], [2.27, 3.16, 11.32], [7.26, 1.45, 11.48], [5.09, 7.43, 12.46], [2.22, 7.48, 12.49], [0.01, 8.92, 12.44], [3.64, 3.92, 12.51], [2.19, 0.46, 12.52], [5.05, 0.38, 12.46], [0.0, 6.42, 13.46], [2.27, 4.72, 13.67], [5.01, 4.72, 13.67], [3.64, 2.5, 13.87], [3.64, 0.52, 13.87], [1.82, 6.57, 14.21], [5.46, 6.57, 14.21], [0.0, 2.58, 14.55], [0.0, 0.6, 14.55], [1.37, 8.41, 14.76], [5.91, 8.41, 14.76], [3.64, 6.71, 14.96], [1.44, 2.69, 15.91], [5.85, 2.69, 15.91], [3.64, 4.2, 15.93], [0.0, 9.21, 15.93], [5.85, 5.7, 15.95], [1.44, 5.7, 15.95], [3.64, 1.68, 16.9], [5.91, 10.01, 17.1], [1.37, 10.01, 17.1], [0.0, 7.79, 17.31], [0.0, 5.81, 17.31], [5.46, 1.82, 17.65], [1.82, 1.82, 17.65], [3.64, 7.87, 17.99], [3.64, 5.89, 17.99], [5.01, 3.67, 18.2], [2.27, 3.67, 18.2], [0.0, 1.97, 18.4], [5.08, 7.98, 19.35], [2.2, 7.98, 19.35], [0.0, 9.49, 19.37], [3.64, 4.47, 19.37], [2.2, 0.96, 19.39], [5.08, 0.96, 19.39], [0.0, 6.97, 20.34], [2.27, 5.27, 20.54], [5.01, 5.27, 20.54], [3.64, 3.05, 20.75], [3.64, 1.07, 20.75], [1.82, 7.11, 21.09], [5.46, 7.11, 21.09], [0.0, 3.13, 21.43], [0.0, 1.15, 21.43], [1.37, 8.96, 21.63], [5.91, 8.96, 21.63], [3.64, 7.26, 21.84], [1.41, 3.27, 22.83], [5.84, 3.2, 22.78], [3.65, 4.75, 22.83], [7.29, 9.77, 22.8], [5.86, 6.27, 22.83], [1.41, 6.24, 22.8], [3.62, 2.22, 23.8], [5.9, 0.51, 23.98], [1.36, 0.54, 23.98], [7.34, 8.34, 24.19], [0.01, 6.34, 24.18], [5.44, 2.35, 24.56], [1.8, 2.4, 24.57], [3.7, 8.48, 24.52], [3.61, 6.47, 24.68], [5.01, 4.21, 25.04], [2.29, 4.22, 25.19], [7.25, 2.45, 25.28], [5.09, 8.66, 26.0], [2.52, 8.63, 26.12], [0.05, 9.96, 26.13], [3.73, 5.08, 26.24], [2.16, 1.57, 26.29], [5.02, 1.58, 26.34], [2.56, 6.26, 27.3], [5.16, 6.24, 26.87], [3.9, 3.86, 27.88], [3.59, 1.78, 27.71], [3.91, 7.69, 27.35], [3.88, 9.13, 28.52], [6.37, 5.29, 46.78], [2.76, 9.16, 46.89], [2.94, 4.61, 45.25], [6.57, 4.61, 45.21], [1.11, 5.13, 45.04], [4.75, 9.05, 45.08], [7.04, 8.0, 44.42], [3.4, 6.22, 44.41], [2.6, 8.62, 43.71], [6.21, 5.61, 43.67], [6.77, 7.13, 42.74], [3.14, 7.1, 42.74], [4.94, 7.68, 42.71], [1.3, 6.58, 42.7], [3.63, 5.53, 41.83], [7.26, 8.71, 41.84], [6.47, 6.18, 41.13], [2.86, 8.06, 41.13], [3.37, 4.61, 40.2], [7.01, 4.61, 40.2], [1.54, 5.18, 40.22], [5.2, 9.06, 40.2], [0.26, 8.05, 39.27], [3.9, 6.18, 39.27], [3.1, 8.69, 38.58], [6.78, 5.55, 38.58], [-0.0, 7.12, 37.65], [3.64, 7.12, 37.65], [5.46, 7.68, 37.67], [1.83, 6.55, 37.65], [4.17, 5.54, 36.72], [0.53, 8.68, 36.72], [7.01, 6.18, 36.03], [3.41, 8.06, 36.03], [3.91, 4.61, 35.1], [0.27, 4.61, 35.1], [2.09, 5.18, 35.12], [5.74, 9.06, 35.1], [0.75, 8.07, 34.11], [4.43, 6.14, 34.14], [3.66, 8.62, 33.54], [-0.0, 5.5, 33.47], [0.49, 7.05, 32.53], [4.13, 7.06, 32.52], [5.98, 7.59, 32.53], [2.29, 6.51, 32.57], [4.52, 5.53, 31.51], [1.12, 8.55, 31.55], [0.2, 6.15, 30.84], [3.85, 8.19, 31.08], [4.18, 4.74, 29.7], [0.6, 4.5, 30.0], [2.36, 5.15, 29.98], [6.31, 8.97, 30.21], [0.73, 9.62, 28.4], [4.42, 6.52, 29.22], [6.37, 0.28, 46.78], [2.76, 4.15, 46.89], [2.94, 9.63, 45.25], [6.57, 9.63, 45.21], [1.11, 0.11, 45.04], [4.75, 4.04, 45.08], [7.04, 2.98, 44.42], [3.4, 1.21, 44.41], [2.6, 3.6, 43.71], [6.21, 0.59, 43.67], [6.77, 2.12, 42.74], [3.14, 2.09, 42.74], [4.94, 2.66, 42.71], [1.3, 1.57, 42.7], [3.63, 0.51, 41.83], [7.26, 3.69, 41.84], [6.47, 1.16, 41.13], [2.86, 3.05, 41.13], [3.37, 9.63, 40.2], [7.01, 9.63, 40.2], [1.54, 0.16, 40.22], [5.2, 4.04, 40.2], [0.26, 3.03, 39.27], [3.9, 1.16, 39.27], [3.1, 3.67, 38.58], [6.78, 0.54, 38.58], [-0.0, 2.1, 37.65], [3.64, 2.1, 37.65], [5.46, 2.67, 37.67], [1.83, 1.54, 37.65], [4.17, 0.53, 36.72], [0.53, 3.67, 36.72], [7.01, 1.16, 36.03], [3.41, 3.05, 36.03], [3.91, 9.63, 35.1], [0.27, 9.63, 35.1], [2.09, 0.16, 35.12], [5.74, 4.04, 35.1], [0.78, 3.03, 34.21], [4.33, 1.19, 34.15], [3.6, 3.72, 33.47], [0.01, 0.52, 33.47], [0.44, 2.13, 32.62], [4.1, 2.19, 32.5], [5.92, 2.71, 32.6], [2.28, 1.65, 32.53], [4.67, 0.59, 31.73], [0.87, 3.68, 31.64], [0.14, 1.27, 30.96], [3.9, 3.1, 30.79], [4.51, 9.69, 30.12], [0.75, 9.75, 30.21], [2.49, 0.32, 30.27], [6.04, 4.33, 29.67], [0.98, 3.29, 28.78], [5.33, 1.11, 29.27]], "largest_force_eV_per_A": 0.079}, "notes_on_the_results": {"warnings": ["The interface has rearranged, moving an atom of Sb in LaSb₅O₁₂ by 1.7 Å and an atom of F in GaF₃ by 1.8 Å. The work includes that, and another search could end elsewhere."]}, "run_times": ["structure search with the learned potential PET-MAD and D3 (220 atoms): 1,164 s on 16 vCPUs (AMD EPYC).", "r²SCAN+rVV10 potentials and edges of a bulk crystal in our DFT code, 2 runs (8 to 18 atoms): 7 s each on 16 vCPUs (AMD EPYC).", "HSE06 band edges of a bulk crystal in our DFT code, 2 runs (8 to 18 atoms): 15 to 17 s each on 16 vCPUs (AMD EPYC, Intel Xeon).", "r²SCAN+rVV10 relaxation of a slab in our DFT code, 3 runs (108 to 220 atoms): 109 to 3,204 s each on 16 vCPUs (AMD EPYC, Intel Xeon).", "r²SCAN+rVV10 single point of a slab in our DFT code, 3 runs (108 to 220 atoms): 50 to 249 s each on 16 vCPUs (AMD EPYC)."]}